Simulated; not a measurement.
{"material": "P2₁/m TaSe₃(10-1) on P6₃cm YInO₃(11-20)", "family": "metals on semiconductors and insulators", "design": {"substrate": "YInO3", "film": "TaSe3", "fit": 1}, "method": "One abrupt interface between two stoichiometric slabs in vacuum, at 0 K, with the film strained to the substrate. Indices are on the axes of each space group's standard setting. Each crystal was relaxed beforehand in r²SCAN+rVV10 in VASP. The learned potential PET-MAD ranked its faces and endings, and with D3 chose the arrangement, and but for magnetic metals and some other magnets set the film's thinning and inner displacements and each slab's far face, which DFT holds as they are. r²SCAN+rVV10 in our DFT code (PAW, 480 eV, dipole correction) relaxed up to 6 Å on each side of the interface, and the same atoms of each slab alone, for up to three pairs of endings. The values are those of the pair with the highest work of separation less the cost of its two cuts, which is the potential's less what the bare slabs gain in DFT. Band edges are those of the unstrained bulk crystals in HSE06, plus any spin–orbit shift from r²SCAN in VASP, lined up by the atoms' potentials in each slab's middle, and followed to the interface along any field there.", "check_against_measurements": {"summary": "The barriers were compared with published measurements on 249 pairs, whatever face was measured and with a pair's two barriers related by its measured gap, and were 0.45 eV off for electrons and 0.53 for holes (root mean square), with the largest misses on wide gaps. Their differences between two substrates under one metal beat predicting none, though for electrons only narrowly without the gaps of over 5 eV, but those between two metals on one substrate didn't: they were 0.44 eV off against 0.38, though 70% of those measured at 0.2 eV or more had the right sign. The works were compared with those of 62 pairs, mostly from liquid drops on ceramics or glass and then raised by 28% (the median by which the solid metals' calculated surface energies exceed their liquids' measured surface tensions), and were 0.76 J/m² too high on average, most of all on nitrides, SiC and diamond, and their differences were worse than predicting none (1.04 against 0.54 J/m²). The dipole is unchecked. Where two metals' barriers were calculated to differ by 0.65 eV or more, the measured difference was typically a third of that, so a ranking of metals is the calculation's, and may not hold in real contacts. The 25 electron barriers that were calculated at 0.6 eV or less, with 1.5 eV or more for holes, were 0.5 eV too low on average. About a fifth of the library was added after this comparison: most of its magnets, ordered alloys and semimetals, every crystal of over 24 atoms, and those with Pr, Nd or a noble gas. Eleven electron barriers with those metals, seven of them Cr's, were then 0.77 eV off, or 0.43 without Cr on BN, which was 2.2 eV too low. Three more were stopped unfinished.", "properties": {"electron barrier": {"bar": "missed, with an error in a change of substrate of 0.63 eV, against a bar of 0.40 and 1.31 for predicting no change", "least_change_taken_as_resolved": "0.65 eV"}, "hole barrier": {"bar": "missed, with an error in a change of substrate of 0.80 eV, against a bar of 0.40 and 1.71 for predicting no change", "least_change_taken_as_resolved": "0.8 eV"}}, "failed": {"a barrier's change between two metals on one substrate": "an error of 0.44 eV, against a bar of 0.40 and 0.38 for predicting no change", "work of separation": "an error in a change of 1.04 J/m², against a bar of 0.45 and 0.54 for predicting no change"}}, "known_limit": "Against measurements of liquid metals on crystals with a gap, this method's works of separation did worse than predicting no change. They are those of ideal, clean faces, and can be many times the measured ones, above all on diamond, SiC and nitrides.", "warnings": ["Only those faces of YInO₃ that have small cells were tried, so it may have one of lower energy.", "Nothing tests how far the two crystals would react in time, or whether this interface could be grown. Other faces, endings or oxygen contents can give very different values."], "substrate": {"formula": "YInO3", "space_group": "P6_3cm", "lattice_lengths_A": [6.275, 6.275, 12.263], "face": "(11-20)", "cells_in_the_ending": 1, "outer_planes_before_relaxing": "In₃O₅, O at 0.4 Å, Y₆O₆ at 1.2 Å, In₃O₅ at 2.2 Å", "on_the_relaxed_bare_face": "each element's outermost atom lies at a depth of 0.0 Å for O, 0.2 Å for In and 1.2 Å for Y", "hse06_gap_eV": 3.57, "r2scan_rvv10_gap_without_spin_orbit_coupling_eV": 2.59, "spin_orbit_coupling_included": true, "bare_ionisation_energy_eV": 6.85, "bare_electron_affinity_eV": 3.27}, "film": {"formula": "TaSe3", "space_group": "P2_1/m", "lattice_lengths_A": [9.876, 3.516, 10.539], "face": "(10-1)", "cells_in_the_ending": 1, "outer_planes_before_relaxing": "Se, Se at 0.4 Å, Se at 1.1 Å, Ta at 1.7 Å", "on_the_relaxed_bare_face": "each element's outermost atom lies at a depth of 0.0 Å for Se and 1.6 Å for Ta", "note": "The lattice lengths are the unstrained crystal's, and the bare levels the strained film's.", "bare_work_function_eV": 5.28}, "fit": "3 cells of TaSe₃(10-1) on 1 of YInO₃(11-20), with [010] along [1-100], in 133.3 Å² and 276 atoms; the film is strained by +3.0% and +0.5% in the plane and −1.2% along its normal", "values": {"electron_barrier_eV": 2.06, "hole_barrier_eV": 1.51, "work_of_separation_J_per_m2": 0.43, "shortest_distance_across_A": 2.83, "interface_dipole_eV": -0.06}, "standard_errors": {}, "definitions": {"electron_barrier_eV": "The substrate's conduction edge less the Fermi level.", "hole_barrier_eV": "The Fermi level less the substrate's valence edge.", "work_of_separation_J_per_m2": "The energy to part the interface into two relaxed slabs, with the film still strained.", "shortest_distance_across_A": "The shortest distance between an atom of the substrate and one of the film.", "interface_dipole_eV": "How far joining raises the film's levels against the substrate's, from where a common vacuum level puts them."}, "search": ["the learned potential PET-MAD, with D3's dispersion, relaxed 32 placings, and has a work of separation of 0.45 J/m² for this one", "YInO₃ ends, before relaxing and in one cell of its face, in In₃O₅, O at 0.4 Å, Y₆O₆ at 1.2 Å, In₃O₅ at 2.2 Å", "TaSe₃ ends, before relaxing and in one cell of its face, in Se, Se at 0.4 Å, Se at 1.1 Å, Ta at 1.7 Å"], "other_endings": [], "bonding": "shortest distance across 2.83 Å (Se–O, the film's atom first); contacts within 1.17 times their covalent radii and 0.7 Å of both atoms' shortest: Se–Y 2.3 per nm² at 3.28–3.44 Å", "structure": {"cell_A": [[10.869, 0.0, 0.0], [0.0, 12.263, 0.0], [0.0, 0.0, 48.0]], "symbols": "O O O In In In O O O Y Y Y Y Y Y O O O O O O O O O In In In O O O O O O In In In O O O Y Y Y Y Y Y O O O O O O O O O In In In O O O O O O In In In O O O Y Y Y Y Y Y O O O O O O O O O In In In O O O O O O In In In O O O Y Y Y Y Y Y O O O O O O O O O In In In O O O O O O In In In O O O Y Y Y Y Y Y O O O O O O O O O In In In O O O O O O In In In O O O Y Y Y Y Y Y O O O O O O O O O In In In O O O Se Se Se Ta Se Se Ta Se Se Ta Se Se Ta Se Se Se Se Se Se Ta Se Se Ta Se Se Ta Se Se Ta Se Se Se Se Se Se Ta Se Se Ta Se Se Ta Se Se Ta Se Se Se Se Se Se Ta Se Se Ta Se Se Ta Se Se Ta Se Se Se Se Se Se Ta Se Se Ta Se Se Ta Se Se Ta Se Se Se Se Se Se Ta Se Se Ta Se Se Ta Se Se Ta Se Se Se", "substrate_atoms": 180, "positions_from_the_learned_potential_A": [[0.0, 7.45, 6.83], [7.38, 11.36, 6.97], [3.5, 11.36, 6.97], [0.0, 9.47, 7.08], [7.25, 9.35, 7.09], [3.63, 9.35, 7.09], [7.14, 7.33, 7.01], [3.74, 7.34, 7.01], [0.0, 11.48, 7.12], [5.44, 12.05, 8.14], [5.44, 6.12, 8.05], [1.85, 0.36, 8.09], [9.1, 6.65, 8.09], [9.02, 0.36, 8.09], [1.78, 6.65, 8.09], [5.44, 3.82, 8.04], [5.44, 9.69, 8.14], [1.82, 2.72, 8.01], [9.07, 9.06, 8.13], [9.05, 2.72, 8.01], [1.81, 9.06, 8.13], [0.0, 5.35, 8.8], [3.85, 1.12, 8.96], [7.02, 1.12, 8.95], [3.62, 3.26, 8.91], [7.25, 3.26, 8.91], [0.0, 3.21, 8.9], [3.39, 5.39, 9.09], [7.48, 5.39, 9.09], [0.0, 1.06, 9.22], [5.44, 7.25, 9.94], [2.0, 11.48, 10.03], [8.87, 11.48, 10.03], [5.44, 9.35, 10.19], [1.82, 9.41, 10.18], [9.05, 9.41, 10.18], [1.63, 7.3, 10.21], [9.24, 7.3, 10.22], [5.44, 11.43, 10.32], [0.0, 12.23, 11.15], [0.0, 6.01, 11.14], [7.24, 0.44, 11.15], [3.61, 6.46, 11.14], [3.63, 0.44, 11.15], [7.26, 6.46, 11.14], [0.0, 3.62, 11.09], [0.0, 9.81, 11.16], [7.25, 2.94, 11.1], [3.62, 9.0, 11.17], [3.62, 2.94, 11.1], [7.25, 9.0, 11.17], [5.43, 5.33, 12.0], [9.21, 1.15, 12.1], [1.66, 1.15, 12.1], [9.06, 3.25, 12.19], [1.81, 3.25, 12.19], [5.43, 3.25, 12.19], [8.9, 5.33, 12.28], [1.97, 5.33, 12.28], [5.43, 1.15, 12.36], [0.0, 7.28, 13.06], [7.4, 11.46, 13.14], [3.46, 11.46, 13.14], [0.0, 9.38, 13.23], [7.25, 9.38, 13.23], [3.62, 9.38, 13.23], [7.1, 7.28, 13.32], [3.77, 7.28, 13.32], [0.0, 11.46, 13.42], [5.43, 12.2, 14.28], [5.43, 6.07, 14.28], [1.81, 0.37, 14.28], [9.06, 6.51, 14.28], [9.06, 0.37, 14.28], [1.81, 6.51, 14.28], [5.43, 3.65, 14.28], [5.43, 9.78, 14.28], [1.81, 2.91, 14.28], [9.06, 9.04, 14.28], [9.06, 2.91, 14.28], [1.81, 9.04, 14.28], [0.0, 5.33, 15.14], [3.77, 1.15, 15.24], [7.1, 1.15, 15.24], [3.62, 3.25, 15.32], [7.25, 3.25, 15.32], [0.0, 3.25, 15.32], [3.46, 5.33, 15.42], [7.4, 5.33, 15.42], [0.0, 1.15, 15.5], [5.43, 7.28, 16.2], [1.97, 11.46, 16.28], [8.9, 11.46, 16.28], [5.43, 9.38, 16.37], [1.81, 9.38, 16.37], [9.06, 9.38, 16.37], [1.66, 7.28, 16.46], [9.21, 7.28, 16.46], [5.43, 11.46, 16.55], [0.0, 12.2, 17.42], [0.0, 6.07, 17.42], [7.25, 0.37, 17.42], [3.62, 6.51, 17.42], [3.62, 0.37, 17.42], [7.25, 6.51, 17.42], [0.0, 3.65, 17.42], [0.0, 9.78, 17.42], [7.25, 2.91, 17.42], [3.62, 9.04, 17.42], [3.62, 2.91, 17.42], [7.25, 9.04, 17.42], [5.43, 5.33, 18.28], [9.21, 1.15, 18.37], [1.66, 1.15, 18.37], [9.06, 3.25, 18.46], [1.81, 3.25, 18.46], [5.43, 3.25, 18.46], [8.9, 5.33, 18.55], [1.97, 5.33, 18.55], [5.43, 1.15, 18.63], [0.0, 7.28, 19.33], [7.4, 11.46, 19.42], [3.46, 11.46, 19.42], [0.0, 9.38, 19.51], [7.25, 9.38, 19.51], [3.62, 9.38, 19.51], [7.1, 7.29, 19.56], [3.76, 7.29, 19.56], [0.0, 11.46, 19.67], [5.44, 12.16, 20.56], [5.43, 6.08, 20.52], [1.83, 0.34, 20.56], [9.06, 6.56, 20.53], [9.05, 0.33, 20.55], [1.8, 6.56, 20.53], [5.43, 3.65, 20.54], [5.44, 9.77, 20.58], [1.82, 2.87, 20.54], [9.06, 9.07, 20.57], [9.05, 2.87, 20.54], [1.81, 9.07, 20.57], [10.86, 5.28, 21.36], [3.8, 1.17, 21.5], [7.07, 1.17, 21.49], [3.62, 3.28, 21.57], [7.25, 3.27, 21.56], [10.87, 3.2, 21.55], [3.43, 5.35, 21.61], [7.42, 5.35, 21.61], [0.0, 1.1, 21.76], [5.43, 7.22, 22.4], [2.06, 11.51, 22.6], [8.83, 11.51, 22.6], [5.45, 9.35, 22.75], [1.83, 9.4, 22.74], [9.07, 9.39, 22.74], [1.56, 7.27, 22.7], [9.27, 7.26, 22.69], [5.44, 11.47, 22.88], [0.01, 12.26, 23.66], [10.83, 5.9, 23.53], [7.22, 0.51, 23.63], [3.57, 6.48, 23.55], [3.66, 0.52, 23.63], [7.25, 6.48, 23.55], [10.86, 3.51, 23.61], [0.02, 9.95, 23.62], [7.25, 2.9, 23.62], [3.64, 8.85, 23.65], [3.63, 2.91, 23.63], [7.27, 8.86, 23.65], [5.36, 5.31, 24.39], [9.17, 1.15, 24.71], [1.7, 1.17, 24.71], [9.07, 3.19, 24.73], [1.82, 3.2, 24.71], [5.46, 3.3, 24.72], [8.84, 5.22, 24.57], [1.89, 5.24, 24.56], [5.43, 1.25, 24.88], [0.89, 11.44, 41.17], [0.9, 1.66, 40.74], [0.89, 4.28, 40.02], [9.95, 0.12, 39.5], [9.95, 9.68, 39.08], [0.89, 6.97, 39.01], [9.95, 5.14, 38.3], [9.95, 2.33, 37.9], [0.89, 11.92, 37.6], [0.9, 9.09, 37.19], [9.95, 7.27, 36.46], [0.89, 4.56, 36.43], [0.9, 1.87, 36.0], [9.95, 9.97, 35.49], [9.96, 0.35, 34.77], [9.95, 2.78, 34.32], [0.9, 5.91, 33.12], [0.9, 8.35, 32.67], [0.89, 10.97, 31.96], [9.95, 6.82, 31.45], [9.96, 4.13, 30.99], [0.89, 1.43, 31.0], [9.95, 11.87, 30.27], [9.95, 9.05, 29.87], [0.9, 6.37, 29.53], [0.91, 3.52, 29.13], [9.95, 1.69, 28.44], [0.88, 11.31, 28.36], [0.88, 8.62, 27.98], [9.99, 4.4, 27.37], [9.98, 7.14, 26.65], [9.9, 9.57, 26.34], [4.52, 11.44, 41.17], [4.52, 1.66, 40.74], [4.52, 4.28, 40.02], [2.71, 0.12, 39.5], [2.7, 9.68, 39.08], [4.52, 6.97, 39.01], [2.71, 5.14, 38.3], [2.71, 2.33, 37.9], [4.52, 11.92, 37.6], [4.52, 9.09, 37.19], [2.71, 7.27, 36.46], [4.52, 4.56, 36.43], [4.52, 1.87, 36.0], [2.71, 9.97, 35.49], [2.71, 0.35, 34.77], [2.71, 2.78, 34.32], [4.52, 5.91, 33.12], [4.52, 8.35, 32.67], [4.52, 10.97, 31.96], [2.71, 6.82, 31.45], [2.71, 4.13, 31.0], [4.52, 1.43, 30.99], [2.7, 11.86, 30.27], [2.7, 9.06, 29.87], [4.52, 6.37, 29.53], [4.53, 3.52, 29.13], [2.71, 1.69, 28.44], [4.51, 11.31, 28.37], [4.51, 8.63, 27.99], [2.74, 4.4, 27.39], [2.73, 7.16, 26.68], [2.67, 9.59, 26.35], [8.14, 11.44, 41.17], [8.14, 1.66, 40.74], [8.14, 4.28, 40.02], [6.33, 0.12, 39.5], [6.33, 9.68, 39.08], [8.14, 6.97, 39.01], [6.33, 5.14, 38.3], [6.33, 2.33, 37.9], [8.14, 11.92, 37.6], [8.14, 9.09, 37.19], [6.33, 7.27, 36.46], [8.14, 4.56, 36.43], [8.14, 1.87, 36.0], [6.33, 9.97, 35.49], [6.33, 0.35, 34.77], [6.33, 2.78, 34.32], [8.14, 5.91, 33.12], [8.14, 8.35, 32.67], [8.14, 10.97, 31.96], [6.33, 6.82, 31.45], [6.34, 4.13, 30.99], [8.14, 1.43, 30.99], [6.33, 11.87, 30.27], [6.33, 9.06, 29.88], [8.14, 6.37, 29.53], [8.15, 3.52, 29.13], [6.33, 1.69, 28.44], [8.13, 11.3, 28.37], [8.13, 8.61, 27.99], [6.35, 4.41, 27.37], [6.35, 7.15, 26.67], [6.3, 9.59, 26.35]], "relaxed_positions_A": [[0.0, 7.45, 6.83], [7.38, 11.36, 6.97], [3.5, 11.36, 6.97], [0.0, 9.47, 7.08], [7.25, 9.35, 7.09], [3.63, 9.35, 7.09], [7.14, 7.33, 7.01], [3.74, 7.34, 7.01], [0.0, 11.48, 7.12], [5.44, 12.05, 8.14], [5.44, 6.12, 8.05], [1.85, 0.36, 8.09], [9.1, 6.65, 8.09], [9.02, 0.36, 8.09], [1.78, 6.65, 8.09], [5.44, 3.82, 8.04], [5.44, 9.69, 8.14], [1.82, 2.72, 8.01], [9.07, 9.06, 8.13], [9.05, 2.72, 8.01], [1.81, 9.06, 8.13], [0.0, 5.35, 8.8], [3.85, 1.12, 8.96], [7.02, 1.12, 8.95], [3.62, 3.26, 8.91], [7.25, 3.26, 8.91], [0.0, 3.21, 8.9], [3.39, 5.39, 9.09], [7.48, 5.39, 9.09], [0.0, 1.06, 9.22], [5.44, 7.25, 9.94], [2.0, 11.48, 10.03], [8.87, 11.48, 10.03], [5.44, 9.35, 10.19], [1.82, 9.41, 10.18], [9.05, 9.41, 10.18], [1.63, 7.3, 10.21], [9.24, 7.3, 10.22], [5.44, 11.43, 10.32], [0.0, 12.23, 11.15], [0.0, 6.01, 11.14], [7.24, 0.44, 11.15], [3.61, 6.46, 11.14], [3.63, 0.44, 11.15], [7.26, 6.46, 11.14], [0.0, 3.62, 11.09], [0.0, 9.81, 11.16], [7.25, 2.94, 11.1], [3.62, 9.0, 11.17], [3.62, 2.94, 11.1], [7.25, 9.0, 11.17], [5.43, 5.33, 12.0], [9.21, 1.15, 12.1], [1.66, 1.15, 12.1], [9.06, 3.25, 12.19], [1.81, 3.25, 12.19], [5.43, 3.25, 12.19], [8.9, 5.33, 12.28], [1.97, 5.33, 12.28], [5.43, 1.15, 12.36], [0.0, 7.28, 13.06], [7.4, 11.46, 13.14], [3.46, 11.46, 13.14], [0.0, 9.38, 13.23], [7.25, 9.38, 13.23], [3.62, 9.38, 13.23], [7.1, 7.28, 13.32], [3.77, 7.28, 13.32], [0.0, 11.46, 13.42], [5.43, 12.2, 14.28], [5.43, 6.07, 14.28], [1.81, 0.37, 14.28], [9.06, 6.51, 14.28], [9.06, 0.37, 14.28], [1.81, 6.51, 14.28], [5.43, 3.65, 14.28], [5.43, 9.78, 14.28], [1.81, 2.91, 14.28], [9.06, 9.04, 14.28], [9.06, 2.91, 14.28], [1.81, 9.04, 14.28], [0.0, 5.33, 15.14], [3.77, 1.15, 15.24], [7.1, 1.15, 15.24], [3.62, 3.25, 15.32], [7.25, 3.25, 15.32], [0.0, 3.25, 15.32], [3.46, 5.33, 15.42], [7.4, 5.33, 15.42], [0.0, 1.15, 15.5], [5.43, 7.28, 16.2], [1.97, 11.46, 16.28], [8.9, 11.46, 16.28], [5.43, 9.38, 16.37], [1.81, 9.38, 16.37], [9.06, 9.38, 16.37], [1.66, 7.28, 16.46], [9.21, 7.28, 16.46], [5.43, 11.46, 16.55], [0.0, 12.2, 17.42], [0.0, 6.07, 17.42], [7.25, 0.37, 17.42], [3.62, 6.51, 17.42], [3.62, 0.37, 17.42], [7.25, 6.51, 17.42], [0.0, 3.65, 17.42], [0.0, 9.78, 17.42], [7.25, 2.91, 17.42], [3.62, 9.04, 17.42], [3.62, 2.91, 17.42], [7.25, 9.04, 17.42], [5.43, 5.33, 18.28], [9.21, 1.15, 18.37], [1.66, 1.15, 18.37], [9.06, 3.25, 18.46], [1.81, 3.25, 18.46], [5.43, 3.25, 18.46], [8.9, 5.33, 18.55], [1.97, 5.33, 18.55], [5.43, 1.15, 18.63], [0.0, 7.28, 19.33], [7.4, 11.46, 19.42], [3.46, 11.46, 19.42], [0.0, 9.38, 19.51], [7.25, 9.38, 19.51], [3.62, 9.38, 19.51], [7.1, 7.29, 19.57], [3.76, 7.29, 19.57], [-0.0, 11.46, 19.68], [5.43, 12.16, 20.55], [5.42, 6.08, 20.51], [1.82, 0.33, 20.55], [9.05, 6.56, 20.52], [9.04, 0.33, 20.55], [1.79, 6.56, 20.53], [5.42, 3.67, 20.54], [5.43, 9.77, 20.59], [1.81, 2.86, 20.54], [9.06, 9.07, 20.58], [9.04, 2.86, 20.54], [1.81, 9.07, 20.58], [10.85, 5.28, 21.36], [3.79, 1.16, 21.5], [7.06, 1.16, 21.5], [3.61, 3.27, 21.55], [7.24, 3.27, 21.55], [10.86, 3.2, 21.53], [3.42, 5.34, 21.62], [7.41, 5.35, 21.62], [-0.01, 1.09, 21.75], [5.41, 7.21, 22.41], [2.04, 11.5, 22.6], [8.81, 11.5, 22.6], [5.43, 9.35, 22.75], [1.81, 9.39, 22.74], [9.05, 9.39, 22.74], [1.55, 7.25, 22.7], [9.25, 7.25, 22.7], [5.42, 11.47, 22.89], [-0.01, 12.26, 23.65], [10.82, 5.91, 23.52], [7.2, 0.5, 23.63], [3.56, 6.46, 23.55], [3.64, 0.5, 23.63], [7.24, 6.46, 23.55], [10.83, 3.52, 23.6], [0.0, 9.94, 23.63], [7.22, 2.91, 23.61], [3.61, 8.84, 23.67], [3.61, 2.92, 23.62], [7.24, 8.84, 23.67], [5.35, 5.31, 24.43], [9.15, 1.15, 24.68], [1.67, 1.16, 24.67], [9.04, 3.19, 24.7], [1.79, 3.2, 24.68], [5.42, 3.3, 24.7], [8.83, 5.22, 24.61], [1.87, 5.23, 24.6], [5.41, 1.25, 24.87], [0.99, 11.47, 41.15], [1.0, 1.69, 40.72], [0.99, 4.31, 40.01], [10.05, 0.15, 39.49], [10.05, 9.7, 39.07], [0.99, 7.0, 38.99], [10.05, 5.17, 38.29], [10.05, 2.36, 37.89], [0.99, 11.94, 37.58], [1.0, 9.12, 37.18], [10.05, 7.3, 36.45], [0.99, 4.58, 36.41], [1.0, 1.9, 35.99], [10.05, 10.0, 35.47], [10.05, 0.37, 34.76], [10.05, 2.8, 34.3], [1.0, 5.93, 33.1], [1.0, 8.37, 32.65], [0.99, 11.0, 31.94], [10.05, 6.85, 31.43], [10.05, 4.16, 31.0], [0.99, 1.45, 30.97], [10.05, 11.89, 30.23], [10.06, 9.07, 29.83], [1.0, 6.4, 29.51], [1.0, 3.56, 29.13], [10.05, 1.75, 28.41], [0.99, 11.34, 28.33], [0.99, 8.64, 27.92], [10.07, 4.45, 27.37], [10.07, 7.12, 26.65], [10.04, 9.62, 26.32], [4.62, 11.47, 41.15], [4.62, 1.69, 40.72], [4.62, 4.31, 40.01], [2.81, 0.15, 39.49], [2.8, 9.7, 39.07], [4.62, 7.0, 38.99], [2.8, 5.17, 38.29], [2.81, 2.36, 37.89], [4.62, 11.94, 37.58], [4.62, 9.12, 37.18], [2.81, 7.3, 36.45], [4.62, 4.58, 36.41], [4.62, 1.9, 35.99], [2.81, 10.0, 35.47], [2.81, 0.37, 34.76], [2.81, 2.8, 34.3], [4.62, 5.93, 33.1], [4.62, 8.37, 32.65], [4.62, 11.0, 31.94], [2.81, 6.85, 31.43], [2.81, 4.16, 31.01], [4.61, 1.45, 30.97], [2.8, 11.89, 30.23], [2.81, 9.07, 29.83], [4.62, 6.4, 29.52], [4.62, 3.56, 29.13], [2.81, 1.75, 28.41], [4.61, 11.34, 28.33], [4.61, 8.65, 27.93], [2.83, 4.45, 27.38], [2.82, 7.12, 26.68], [2.8, 9.62, 26.31], [8.24, 11.47, 41.15], [8.24, 1.69, 40.72], [8.24, 4.31, 40.01], [6.43, 0.15, 39.49], [6.43, 9.7, 39.07], [8.24, 7.0, 38.99], [6.43, 5.17, 38.29], [6.43, 2.36, 37.89], [8.24, 11.94, 37.58], [8.24, 9.12, 37.18], [6.43, 7.3, 36.45], [8.24, 4.58, 36.41], [8.24, 1.9, 35.99], [6.43, 10.0, 35.47], [6.43, 0.37, 34.76], [6.43, 2.8, 34.3], [8.24, 5.93, 33.1], [8.24, 8.37, 32.65], [8.24, 11.0, 31.94], [6.43, 6.85, 31.43], [6.43, 4.16, 31.0], [8.24, 1.45, 30.96], [6.43, 11.89, 30.23], [6.43, 9.07, 29.83], [8.24, 6.4, 29.51], [8.25, 3.56, 29.12], [6.43, 1.75, 28.41], [8.24, 11.33, 28.33], [8.23, 8.64, 27.93], [6.44, 4.45, 27.37], [6.44, 7.12, 26.67], [6.43, 9.62, 26.31]], "largest_force_eV_per_A": 0.044}, "run_times": ["structure search with the learned potential PET-MAD and D3 (276 atoms): 989 s on 16 vCPUs (AMD EPYC).", "r²SCAN+rVV10 potentials and edges of a bulk crystal in our DFT code (30 atoms): 14 s on 16 vCPUs (Intel Xeon).", "HSE06 band edges of a bulk crystal in our DFT code (30 atoms): 16 s on 60 vCPUs (AMD EPYC).", "r²SCAN+rVV10 relaxation of a slab in our DFT code, 3 runs (96 to 276 atoms): 337 to 3,063 s each on 16 vCPUs (Intel Xeon).", "r²SCAN+rVV10 single point of a slab in our DFT code (276 atoms): 437 s on 60 vCPUs (Intel Xeon).", "r²SCAN+rVV10 single point of a slab in our DFT code, 2 runs (96 to 180 atoms): 95 to 222 s each on 16 vCPUs (Intel Xeon)."]}